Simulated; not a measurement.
{"series": "Adsorption of the compounds SiX4 on a free sheet of graphene", "what_changes": "the ligands", "about": "These values are gathered from the members' own records, and the series may have further members that aren't given here. A pair of members is compared in the methods that have both. The methods disagree on it if two put it in opposite orders, each by more than any stated margin, and it's otherwise too close to tell if one is within that margin. Signs are counted likewise. A percentage is null where the mean size is within the margin. Agreement between methods doesn't show that they're right.", "quantities": [{"quantity": "adsorption energy, in eV", "methods_and_checks": ["Plane-wave PAW DFT, with one adsorbate in a periodic slab's cell. A learned potential proposed the poses, r²SCAN+rVV10 relaxed the best, and the other functionals took its lowest structure, which they relaxed again on metals and left as it was elsewhere, so another form may be lower in them. Each value is for the lowest structure found in which the adsorbate stays whole, counted from the clean slab and the free adsorbate, and is negative for binding. A member that reacted in every start, or in effect in its lowest structure, is missing. Reactions weren't searched for and no barrier was calculated, so a member with no remark on a lower product may be only metastable too. Members can also differ in their cell, as each one's coverage shows, and unlike surfaces in their slab's thickness and in how fully they're ended."], "members": [{"member": "SiH4", "note": "0.8 per nm²; no bond to the surface; its class is unchecked against measurements", "r²SCAN+rVV10": -0.21, "rev-vdW-DF2": -0.21, "RPBE-D3": -0.2}, {"member": "SiF4", "note": "0.8 per nm²; no bond to the surface; its class is unchecked against measurements", "r²SCAN+rVV10": -0.26, "rev-vdW-DF2": -0.21, "RPBE-D3": -0.2}, {"member": "SiCl4", "note": "0.8 per nm²; no bond to the surface; its class is unchecked against measurements", "r²SCAN+rVV10": -0.38, "rev-vdW-DF2": -0.37, "RPBE-D3": -0.36}, {"member": "SiMe4", "note": "0.8 per nm²; no bond to the surface; its class is unchecked against measurements", "r²SCAN+rVV10": -0.33, "rev-vdW-DF2": -0.33, "RPBE-D3": -0.36}, {"member": "Si(OEt)4", "note": "0.8 per nm²; no bond to the surface; its class is unchecked against measurements", "r²SCAN+rVV10": -0.75, "rev-vdW-DF2": -0.71, "RPBE-D3": -0.72}], "agreement": {"margin": 0.05, "all methods": {"on_each_member's_sign": {"agree": 5, "disagree": 0}, "on_each_pair's_order": {"agree": 8, "disagree": 0, "too_close_to_tell": 2}}, "rev-vdW-DF2 against r²SCAN+rVV10": {"on_each_member's_sign": {"agree": 5, "disagree": 0}, "on_each_pair's_order": {"agree": 8, "disagree": 0, "too_close_to_tell": 2}, "mean_difference": 0.02, "mean_absolute_difference_as_percent_of_the_mean_size": 5.2, "mean_absolute_difference_in_changes_between_members_as_percent_of_their_mean_size": 11.7}, "RPBE-D3 against r²SCAN+rVV10": {"on_each_member's_sign": {"agree": 5, "disagree": 0}, "on_each_pair's_order": {"agree": 8, "disagree": 0, "too_close_to_tell": 2}, "mean_difference": 0.018, "mean_absolute_difference_as_percent_of_the_mean_size": 7.8, "mean_absolute_difference_in_changes_between_members_as_percent_of_their_mean_size": 16.7}}}]}